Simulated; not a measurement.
{"formula": "Sc10RuAl3", "space_group": "P6_3/mmc", "property": "Bader charges", "method": {"name": "r²SCAN, with Bader's analysis of the density", "program": "our DFT code", "known_error": "In our tests on over 100 crystals, our DFT code's and VASP's mean charges of an element differed by 0.01 e in the median, and by about 0.3 e at most, in perchlorates, where our DFT code's match a calculation with all the electrons."}, "notes": ["Sites are numbered by element in the order of the structure's list, and are given only where an element's atoms differ by 0.05 e or more.", "A Bader charge is not an oxidation state: in a salt it's usually smaller, and in an alloy it also counts how the atoms share the space.", "Our own script averages the atoms' charges, and gives any maximum of the density on a bond between two like atoms of a non-metal or metalloid to those atoms.", "Electrons between the atoms, as in an electride, count as an atom's unless the density has a maximum there."], "structure": {"cell": {"a": 8.895, "c": 8.924}, "sites": [["Sc", "2a", 0, 0, 0], ["Sc", "6h", 0.5398, 0.0796, 0.25], ["Sc", "12k", 0.2076, 0.4152, 0.0576], ["Ru", "2c", "1/3", "2/3", 0.25], ["Al", "6h", 0.8868, 0.7736, 0.25]], "relaxed_in": "r²SCAN", "starting_structure": "a guess, made by putting other elements into another crystal's structure, and relaxing or resizing it with learned potentials"}, "values": {"mean_charges_e": {"Sc": 0.98, "Ru": -3.52, "Al": -2.09}, "charges_of_unlike_sites_e": {"Sc1": 1.12, "Sc2": 0.6, "Sc3": 1.14}, "mean_basin_volumes_Å3": {"Sc": 16.8, "Ru": 37.7, "Al": 33.3}}, "ground_state": {"method": "r²SCAN", "program": "our DFT code", "energy_above_hull_meV_per_atom": 6, "magnetic_order": "none"}, "run_times": {"this_property": ["Our DFT code, r²SCAN single point with Bader charges (28 atoms, 6×6×6 k-mesh): 41 s on 16 vCPUs (AMD EPYC)."]}}